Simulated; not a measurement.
{"material": "amorphous As₃₃Ge₅Se₅₁.₅S₁₀.₅", "family": "chalcogenide glasses", "design": {"Ge": 5, "As": 33, "Sb": 0, "Si": 0, "Ga": 0, "chalcogens": {"Se": 83, "S": 17}}, "nominal_atomic_percent": {"As": 33, "Ge": 5, "Se": 51.46, "S": 10.54}, "method": "One small cell of this glass, which a learned potential quenched from the melt. r²SCAN-D3 in the DFT code relaxed the atoms without spin, in a cell whose volume the potential had set, and HSE06 was run on the result. A gap lies between a cell's highest filled and lowest empty levels at Γ. The gap without tail states leaves about four orbitals per hundred atoms out of each band. The formation energy is from the elements' crystals, with no correction. The quench is many orders of magnitude faster than any real melt's, and the glass has no hydrogen or pores, so a deposited film may be denser or lighter. This composition may crystallise or unmix when it is really melted. In tests r²SCAN-D3 lowered the potential's resting cells by 20 to 75 meV/atom, so the potential's structures are approximate.", "check_against_measurements": "None of these values has been checked against measurements.", "atoms_in_the_cell": {"As": 26, "Ge": 4, "S": 8, "Se": 41}, "shows_crystalline_order": false, "formation_energy_ev_per_atom": -0.074, "r2scan_gap_ev": 1.562, "r2scan_gap_without_tail_states_ev": 1.905, "hse06_gap_ev": 2.097, "hse06_gap_without_tail_states_ev": 2.46, "relaxation": {"converged": true, "steps": 33, "energy_change_ev": -2.562, "largest_force_left_ev_per_angstrom": 0.052}, "structure_from_the_learned_potential": {"cubic_cell_side_angstrom": 13.349, "positions_angstrom": {"As": [[11.774, 8.506, 9.059], [11.936, 12.107, 2.79], [11.055, 1.148, 2.847], [0.755, 1.093, 9.011], [7.496, 2.186, 6.527], [7.787, 6.312, 2.532], [1.26, 3.834, 1.34], [0.319, 11.438, 11.279], [4.132, 7.367, 10.483], [4.598, 4.051, 5.753], [4.091, 1.873, 0.09], [6.514, 2.896, 2.202], [12.315, 1.221, 12.826], [12.151, 11.591, 9.229], [9.129, 11.738, 4.463], [4.249, 1.914, 2.585], [5.372, 12.502, 11.785], [7.15, 10.17, 10.512], [1.637, 2.073, 4.592], [9.919, 4.134, 3.878], [7.062, 5.71, 11.103], [2.371, 6.236, 7.956], [12.745, 4.29, 6.05], [11.816, 9.311, 5.409], [11.832, 4.163, 9.392], [10.289, 7.165, 12.006]], "Ge": [[3.061, 11.895, 3.11], [13.233, 7.128, 0.547], [6.606, 13.126, 8.325], [2.38, 8.902, 0.888]], "S": [[3.481, 5.308, 9.702], [10.137, 8.92, 10.577], [1.303, 8.082, 12.421], [6.006, 0.484, 6.278], [8.875, 5.2, 9.836], [6.26, 2.529, 13.313], [12.865, 2.093, 5.446], [4.922, 10.447, 10.963]], "Se": [[5.9, 9.971, 1.432], [9.892, 11.005, 2.304], [5.472, 10.205, 5.166], [2.126, 11.29, 0.983], [7.763, 12.252, 11.622], [0.561, 1.468, 1.317], [7.96, 7.34, 12.663], [5.655, 5.134, 2.319], [4.849, 0.427, 9.791], [4.641, 8.078, 0.87], [8.924, 0.732, 3.92], [10.314, 8.478, 7.1], [10.195, 1.465, 0.632], [0.686, 11.493, 7.736], [3.985, 6.371, 6.122], [0.702, 3.35, 9.886], [1.113, 7.675, 2.516], [3.35, 9.812, 4.288], [8.383, 5.76, 4.804], [2.838, 8.466, 8.778], [5.111, 13.033, 2.632], [9.323, 4.701, 1.591], [2.969, 3.96, 12.988], [7.133, 10.812, 8.17], [1.603, 0.107, 11.08], [11.457, 11.867, 5.311], [1.686, 13.001, 4.718], [10.623, 4.137, 7.128], [2.725, 2.815, 6.656], [12.794, 6.334, 9.772], [12.03, 5.328, 3.973], [6.884, 9.323, 3.48], [11.986, 12.169, 12.838], [0.5, 9.355, 6.709], [10.022, 3.735, 11.052], [6.082, 3.803, 7.651], [8.518, 1.16, 8.495], [11.177, 8.307, 0.584], [12.805, 4.817, 0.086], [6.318, 7.283, 9.42], [11.764, 0.61, 9.148]]}}, "structure_relaxed_by_dft": {"cubic_cell_side_angstrom": 13.349, "positions_angstrom": {"As": [[11.293, 8.588, 8.8], [11.487, 11.638, 1.2], [11.417, 0.523, 2.475], [0.831, 0.726, 9.675], [7.915, 1.915, 6.978], [8.151, 6.362, 2.734], [1.922, 4.488, 1.248], [12.389, 10.917, 11.117], [3.791, 7.005, 10.209], [5.019, 3.722, 5.738], [4.496, 2.113, 0.064], [6.89, 3.112, 2.19], [13.314, 1.14, 13.211], [11.462, 11.604, 8.883], [8.772, 11.78, 3.891], [4.562, 2.25, 2.568], [4.364, 12.532, 11.573], [6.587, 10.181, 11.074], [1.729, 2.413, 4.696], [10.404, 4.063, 3.757], [6.991, 5.677, 11.349], [2.658, 6.069, 7.302], [12.867, 4.514, 6.257], [11.148, 9.272, 5.161], [11.905, 4.293, 9.362], [10.312, 7.09, 11.819]], "Ge": [[3.216, 12.272, 3.317], [0.101, 7.479, 0.437], [6.579, 12.982, 8.618], [2.456, 9.322, 1.099]], "S": [[3.256, 5.024, 9.222], [9.691, 8.744, 10.396], [1.54, 8.643, 12.51], [6.583, 0.127, 6.434], [8.617, 5.217, 9.844], [6.74, 2.517, 0.004], [13.033, 2.321, 5.673], [4.328, 10.337, 10.924]], "Se": [[6.157, 9.795, 1.85], [9.389, 10.677, 1.873], [5.411, 10.229, 5.481], [2.265, 11.679, 1.186], [6.698, 12.362, 12.177], [1.433, 2.126, 1.523], [8.167, 7.132, 12.929], [6.025, 5.345, 2.182], [4.473, 0.348, 9.451], [4.616, 8.35, 0.885], [9.145, 0.695, 3.23], [9.84, 8.233, 6.947], [11.218, 2.101, 0.644], [0.022, 11.44, 7.396], [4.622, 6.089, 5.882], [0.612, 2.48, 11.366], [1.03, 8.061, 2.549], [3.28, 10.218, 4.586], [8.608, 5.245, 4.841], [3.049, 8.264, 8.316], [5.31, 13.333, 2.921], [9.716, 4.911, 1.606], [3.684, 4.366, 12.944], [7.212, 10.726, 8.776], [1.115, 12.122, 11.053], [10.791, 11.651, 5.251], [1.588, 13.341, 4.67], [10.687, 4.28, 7.293], [2.994, 2.816, 6.733], [12.601, 6.634, 9.506], [12.322, 5.534, 4.166], [6.608, 8.845, 3.956], [10.879, 12.345, 12.318], [13.282, 9.359, 6.344], [10.077, 3.834, 10.852], [6.292, 3.542, 7.749], [8.366, 1.088, 9.213], [11.258, 8.326, 0.344], [0.03, 5.172, 13.27], [6.183, 7.228, 9.68], [11.832, 0.623, 9.086]]}}, "run_times": ["a learned potential's quench at 0.5 K/ps in LAMMPS, 4 melts to a run, 4 runs (399 to 400 atoms): 4,330 to 5,858 s each on 4 vCPUs (AMD EPYC, Intel Xeon).", "a learned potential's quench of 6 small cells in LAMMPS (79 atoms): 311 s on 4 vCPUs (AMD EPYC).", "r²SCAN-D3 relaxation, 6 runs (78 to 80 atoms): 118 to 769 s each on 16 vCPUs (AMD EPYC, Intel Xeon).", "r²SCAN-D3 single point, 6 runs (78 to 80 atoms): 12 to 29 s each on 16 vCPUs (AMD EPYC, Intel Xeon).", "HSE06 single point, 6 runs (78 to 80 atoms): 31 to 52 s each on 16 vCPUs (AMD EPYC, Intel Xeon)."]}